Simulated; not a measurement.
{"property": "how strain changes a point defect's energies", "host": "monoclinic HfO2", "formula": "HfO2", "defect": "C on a site of O paired with Sn on a site of Hf", "symbol": "C_O–Sn_Hf", "method": "Plane-wave PAW DFT, in a supercell of 144 sites with one k-point away from Γ, Gaussian smearing of 0.01 eV and no symmetry, at 0 K and without vibrations, dispersion or spin–orbit coupling. Each charge starts from its own lowest site, structure and spin, which a search of many sites, rebonded shapes and random moves had found in r²SCAN and HSE06, without strain and with an older build. HSE06 relaxed the atoms to 0.005 eV/Å without strain, and to 0.01 at each strain of the series. DD-r²SCAN and r²SCAN each moved the atoms again, without strain. Each method has its own lattice and elastic constants, and its cutoff's middle is 510 eV in HSE06, 570 eV in DD-r²SCAN and 570 eV in r²SCAN. DD-r²SCAN is a dielectric-dependent global hybrid on r²SCAN, whose 22.0% of exact exchange is the inverse of r²SCAN's optical permittivity. Each relaxed cell was searched for lower electronic states. A strained one starts from the unstrained structure and magnetic order, so another form may come lower under strain. Dipoles come from the stress less the perfect supercell's, averaged over the defect's own symmetry. Charged formation energies have Kumagai and Oba's correction, with r²SCAN's static permittivity and its slope in the strain. Their dipoles take the band edge's own slope, in place of the program's estimated offset.", "known_error": "Against measurements, and as a share of their mean size, HSE06 missed the volumes of 12 dopants in Si, Ge, GaAs and diamond by 20% on average, the pressure shifts of 16 levels in Si, Ge, GaAs and InP by 19%, and the traceless dipoles of 6 defects in Si and diamond by 26%, with every clear sign right. Most of those levels' shifts are largely the band's own. No other host was checked, and so no oxide or nitride.", "definitions": "Strain and stress are positive in tension. The conventional cell's a lies along x and its b in the plane of x and y, and tensors are listed as xx, yy, zz, yz, xz and xy. The elastic dipole is minus the formation energy's slope in the strain, with the atoms' chemical potentials fixed. The relaxation volume is that energy's slope in the pressure, where 1 Å³ is 6.24 meV/GPa. It's the crystal's change of volume at a fixed number of sites. An atom's listed neighbours are only its nearest, and may leave out bonds that are over about a tenth longer. A charged defect's values depend on where its electrons go, and have the Fermi level tied to the valence band's top unless they name the conduction band. Where a strain splits either edge, dipoles and slopes take its mean, while the series takes the highest valence state and the lowest conduction one. Under biaxial strain the crystal is a film on the named plane with a free face, and under uniaxial stress a bar along the named direction with free sides, both by linear elasticity. The values hold only for the printed form and its copies under the host's symmetry. Any form on an unlike site or along an unlike bond wasn't strained, though it can lie close in energy and have slopes of the other sign.", "notes": ["By the search it can also take the charge -4 and +6, at which it wasn't strained."], "host_crystal": {"space_group": "P2_1/c", "a_b_c_Å": {"HSE06": [5.127, 5.174, 5.302], "DD-r²SCAN": [5.102, 5.164, 5.274], "r²SCAN": [5.113, 5.182, 5.295]}, "β_in_HSE06_degrees": 99.6, "volume_per_atom_Å3": {"HSE06": 11.56, "DD-r²SCAN": 11.42, "r²SCAN": 11.53}, "bulk_modulus_GPa": {"HSE06": 209, "DD-r²SCAN": 202, "r²SCAN": 195}, "elastic_constants_in_HSE06_GPa": {"C11": 358, "C12": 180, "C13": 107, "C15": 45, "C22": 421, "C23": 174, "C25": -9, "C33": 305, "C35": 2, "C44": 97, "C46": -11, "C55": 101, "C66": 141}, "band_gap_eV": {"HSE06": 5.72, "DD-r²SCAN": 6.59, "r²SCAN": 4.59}, "gap_under_pressure_meV_per_GPa": {"HSE06": 0.4, "DD-r²SCAN": 7.8, "r²SCAN": 5.4}, "dipole_to_add_per_unit_charge_for_the_conduction_band_in_HSE06_eV": [0.9, 1.7, -2.1, 0.0, -2.7, 0.0]}, "states": [{"charge": 4, "net_spin_μB": 0, "structure_in_HSE06": {"point_group_within_0.1_Å": "1", "in_words": "One C lies between the sites, with 3 O at 1.26 to 1.29 Å. One Sn lies between the sites, with 3 O at 1.99 to 2.18 Å. A site of Hf, which in the perfect crystal has 7 neighbours at a mean 2.15 Å, is empty, with 2 O at 1.73 to 1.88 Å, 3 O at 2.22 to 2.28 Å and 1 O at 2.53 Å from its middle. A site of O, which in the perfect crystal has 3 neighbours at a mean 2.08 Å, is empty, with 2 Hf at 2.28 to 2.33 Å from its middle. The host's other largest moves are O by 0.71 Å, O by 0.45 Å, O by 0.38 Å and O by 0.34 Å.", "nearest_atoms_Å": ["C -0.33 1.55 0.38", "Sn -0.06 -1.05 -0.20", "O 0.32 1.80 -0.67", "O -1.61 1.55 0.49", "O 0.27 1.31 1.50", "O -1.38 -1.24 -1.68", "O -1.75 -1.34 0.99", "O 0.42 -3.10 -0.74", "Hf 1.92 -0.12 2.05", "Hf 2.46 -2.46 -0.77", "O -1.91 1.48 -2.07"]}, "Bader_charges_and_volumes_in_HSE06": "C +2.34 e and 2.6 Å³; Sn +1.43 e and 17.5 Å³; the perfect host's Hf +2.77 e and 9.8 Å³; the perfect host's O -1.39 e and 12.5 Å³", "elastic_dipole_eV": {"HSE06": [8.5, 25.7, 25.4, 2.1, 6.3, -3.2], "DD-r²SCAN": [6.3, 26.6, 21.5, 2.8, 6.9, -3.8], "r²SCAN": [7.4, 26.2, 21.8, 2.7, 6.6, -3.8]}, "relaxation_volume_Å3": {"HSE06": 13.4, "DD-r²SCAN": 10.8, "r²SCAN": 12.0}, "relaxation_volume_with_the_Fermi_level_at_the_conduction_band_Å3": {"HSE06": 13.7, "DD-r²SCAN": 15.8, "r²SCAN": 15.4}, "slopes_of_the_formation_energy": {"meV_per_%_of_biaxial_strain": {"(0 0 1)": {"HSE06": -87, "DD-r²SCAN": -103, "r²SCAN": -108}}, "meV_per_%_of_strain_under_uniaxial_stress": {"[1 0 0]": {"HSE06": 77, "DD-r²SCAN": 95, "r²SCAN": 82}}}}, {"charge": 2, "net_spin_μB": 0, "structure_in_HSE06": {"point_group_within_0.1_Å": "1", "in_words": "One C lies between the sites, with 3 O at 1.39 to 1.43 Å and 1 Sn at 2.08 Å. One Sn lies between the sites, with 2 O at 2.01 to 2.12 Å and 1 C at 2.08 Å. A site of Hf, which in the perfect crystal has 7 neighbours at a mean 2.15 Å, is empty, with 2 O at 1.86 to 2.01 Å, 3 O at 2.16 to 2.30 Å and 1 O at 2.50 Å from its middle. A site of O, which in the perfect crystal has 3 neighbours at a mean 2.08 Å, is empty, with 2 Hf at 2.23 to 2.28 Å from its middle. The host's other largest moves are O by 0.55 Å, O by 0.45 Å and O by 0.36 Å.", "nearest_atoms_Å": ["C -0.39 1.22 0.28", "Sn -0.06 -0.79 -0.16", "O 0.28 2.04 -0.62", "O -1.72 1.60 0.63", "O 0.27 1.24 1.54", "O -1.32 -1.27 -1.65", "O -1.72 -1.32 1.03", "Hf 2.36 -2.41 -0.69", "Hf 1.92 -0.07 2.09", "O -1.90 1.49 -2.01"]}, "Bader_charges_and_volumes_in_HSE06": "C +1.22 e and 4.9 Å³; Sn +1.24 e and 18.2 Å³", "elastic_dipole_eV": {"HSE06": [2.3, 20.7, 15.4, 4.5, 6.6, -2.5], "DD-r²SCAN": [0.7, 21.3, 13.5, 5.3, 7.0, -3.0], "r²SCAN": [1.6, 21.2, 13.7, 5.0, 6.6, -3.0]}, "relaxation_volume_Å3": {"HSE06": 7.4, "DD-r²SCAN": 5.4, "r²SCAN": 6.2}, "relaxation_volume_with_the_Fermi_level_at_the_conduction_band_Å3": {"HSE06": 7.5, "DD-r²SCAN": 7.9, "r²SCAN": 8.0}, "slopes_of_the_formation_energy": {"meV_per_%_of_biaxial_strain": {"(0 0 1)": {"HSE06": -66, "DD-r²SCAN": -70, "r²SCAN": -77}}, "meV_per_%_of_strain_under_uniaxial_stress": {"[1 0 0]": {"HSE06": 108, "DD-r²SCAN": 125, "r²SCAN": 113}}}}, {"charge": -2, "net_spin_μB": 0, "structure_in_HSE06": {"point_group_within_0.1_Å": "1", "in_words": "One Sn has 1 C at 2.04 Å and 5 O at 2.06 to 2.34 Å, and lies on a site of Hf, which in the perfect crystal has 7 neighbours at a mean 2.15 Å. One C has 1 Sn at 2.04 Å and 3 Hf at 2.16 to 2.19 Å, and lies on a site of O, which in the perfect crystal has 4 neighbours at a mean 2.20 Å. The host's other largest moves are O by 0.34 Å.", "nearest_atoms_Å": ["Sn 0.35 0.63 0.72", "C -0.37 -0.63 -0.71", "O 2.12 -0.38 1.04", "O 1.41 2.24 -0.04", "O 1.03 1.37 2.57", "Hf -1.92 -1.78 0.24", "Hf 0.65 -2.17 -1.86", "Hf -1.49 0.33 -2.33", "O -1.28 1.83 1.64", "O -0.89 -0.86 2.02", "O -1.01 2.02 -1.14"]}, "Bader_charges_and_volumes_in_HSE06": "Sn +2.31 e and 11.0 Å³; C -1.83 e and 14.8 Å³", "elastic_dipole_eV": {"HSE06": [18.8, 6.4, 10.4, -1.6, 1.6, -3.0], "DD-r²SCAN": [20.6, 6.0, 13.7, -1.6, 1.2, -3.2], "r²SCAN": [19.9, 6.5, 12.7, -1.6, 1.4, -3.0]}, "relaxation_volume_Å3": {"HSE06": 10.0, "DD-r²SCAN": 12.6, "r²SCAN": 12.3}, "relaxation_volume_with_the_Fermi_level_at_the_conduction_band_Å3": {"HSE06": 9.9, "DD-r²SCAN": 10.1, "r²SCAN": 10.6}, "slopes_of_the_formation_energy": {"meV_per_%_of_biaxial_strain": {"(0 0 1)": {"HSE06": -151, "DD-r²SCAN": -132, "r²SCAN": -138}}, "meV_per_%_of_strain_under_uniaxial_stress": {"[1 0 0]": {"HSE06": -143, "DD-r²SCAN": -166, "r²SCAN": -155}}}}], "levels": [{"transition": "(+4/+2)", "above_the_valence_band_eV": {"HSE06": 2.5, "DD-r²SCAN": 2.9, "r²SCAN": 1.73}, "growth_of_its_distance_from_the_valence_band_meV_per_GPa": {"HSE06": -19, "DD-r²SCAN": -17, "r²SCAN": -18}, "growth_of_its_distance_from_the_conduction_band_meV_per_GPa": {"HSE06": 19, "DD-r²SCAN": 25, "r²SCAN": 23}}, {"transition": "(+2/-2)", "notes": ["These charges' lowest forms are different centres, on unlike sites, along unlike axes or with their parts exchanged. So this level and its shifts hold only if the defect can move from one to the other."], "above_the_valence_band_eV": {"HSE06": 3.01, "DD-r²SCAN": 3.39, "r²SCAN": 2.14}, "growth_of_its_distance_from_the_valence_band_meV_per_GPa": {"HSE06": 4, "DD-r²SCAN": 11, "r²SCAN": 9}, "growth_of_its_distance_from_the_conduction_band_meV_per_GPa": {"HSE06": -4, "DD-r²SCAN": -3, "r²SCAN": -4}}], "agreement_of_the_methods": "Each of the defect's volumes and slopes has 3 methods. Of the 16 that aren't close to zero, they agree on every sign, and their range is a median 14% of the largest size. They differ on the order of the charges' volumes.", "series_in_HSE06": {"hydrostatic_pressure": {"volume_change_%": [-1.5, 0.0, 1.5], "pressure_GPa": [3.05, 0.0, -3.16], "band_gap_eV": [5.732, 5.718, 5.723], "charge_+4": {"change_in_formation_energy_meV": [229, 0, -300], "the_same_at_the_conduction_band_meV": [284, 0, -281], "mean_distance_from_C_to_its_3_nearest_O_Å": [1.278, 1.278, 1.279], "mean_distance_from_Sn_to_its_3_nearest_O_Å": [2.073, 2.085, 2.097]}, "charge_+2": {"change_in_formation_energy_meV": [126, 0, -163], "the_same_at_the_conduction_band_meV": [154, 0, -154], "mean_distance_from_C_to_its_3_nearest_O_Å": [1.412, 1.411, 1.411], "mean_distance_from_Sn_to_its_2_nearest_O_Å": [2.054, 2.062, 2.071]}, "charge_-2": {"change_in_formation_energy_meV": [218, 0, -177], "mean_distance_from_Sn_to_its_1_nearest_C_Å": [2.032, 2.04, 2.049], "mean_distance_from_C_to_its_1_nearest_Sn_Å": [2.032, 2.04, 2.049]}, "(+4/+2)_above_the_valence_band_eV": [2.448, 2.499, 2.567], "(+2/-2)_between_different_centres_above_the_valence_band_eV": [3.037, 3.014, 3.01]}, "biaxial_strain_on_(0 0 1)": {"strain_%": [-2.0, -1.0, 0.0, 1.0, 2.0], "stress_GPa": [-8.91, -4.41, 0.0, 4.24, 8.28], "volume_change_per_unit_strain": 1.08, "band_gap_eV": [5.882, 5.782, 5.718, 5.67, 5.63], "rise_of_the_valence_top_beyond_its_mean_slope_meV": [-37, -8, 0, -7, -28], "charge_+4": {"change_in_formation_energy_meV": [-96, 24, 0, -140, -384], "the_same_at_the_conduction_band_meV": [559, 279, 0, -333, -738], "mean_distance_from_C_to_its_3_nearest_O_Å": [1.277, 1.278, 1.278, 1.278, 1.278], "mean_distance_from_Sn_to_its_3_nearest_O_Å": [2.083, 2.082, 2.085, 2.09, 2.095]}, "charge_+2": {"change_in_formation_energy_meV": [-27, 29, 0, -97, -254], "the_same_at_the_conduction_band_meV": [301, 157, 0, -193, -431], "mean_distance_from_C_to_its_3_nearest_O_Å": [1.409, 1.411, 1.411, 1.411, 1.41], "mean_distance_from_Sn_to_its_2_nearest_O_Å": [2.052, 2.057, 2.062, 2.069, 2.076]}, "charge_-2": {"change_in_formation_energy_meV": [331, 156, 0, -149, -293], "mean_distance_from_Sn_to_its_1_nearest_C_Å": [2.031, 2.035, 2.04, 2.045, 2.051], "mean_distance_from_C_to_its_1_nearest_Sn_Å": [2.031, 2.035, 2.04, 2.045, 2.051]}, "(+4/+2)_above_the_valence_band_eV": [2.534, 2.502, 2.499, 2.521, 2.564], "(+2/-2)_between_different_centres_above_the_valence_band_eV": [3.103, 3.046, 3.014, 3.001, 3.004]}, "uniaxial_stress_along_[1 0 0]": {"strain_%": [-1.0, 0.0, 1.0], "stress_GPa": [-2.48, 0.0, 2.59], "volume_change_per_unit_strain": 0.49, "band_gap_eV": [5.737, 5.718, 5.7], "charge_+4": {"change_in_formation_energy_meV": [-87, 0, 66], "the_same_at_the_conduction_band_meV": [-12, 0, -7], "mean_distance_from_C_to_its_3_nearest_O_Å": [1.279, 1.278, 1.278], "mean_distance_from_Sn_to_its_3_nearest_O_Å": [2.08, 2.085, 2.091]}, "charge_+2": {"change_in_formation_energy_meV": [-113, 0, 100], "the_same_at_the_conduction_band_meV": [-75, 0, 64], "mean_distance_from_C_to_its_3_nearest_O_Å": [1.412, 1.411, 1.41], "mean_distance_from_Sn_to_its_2_nearest_O_Å": [2.057, 2.062, 2.068]}, "charge_-2": {"change_in_formation_energy_meV": [146, 0, -140], "mean_distance_from_Sn_to_its_1_nearest_C_Å": [2.04, 2.04, 2.04], "mean_distance_from_C_to_its_1_nearest_Sn_Å": [2.04, 2.04, 2.04]}, "(+4/+2)_above_the_valence_band_eV": [2.486, 2.499, 2.516], "(+2/-2)_between_different_centres_above_the_valence_band_eV": [3.078, 3.014, 2.954]}}, "run_times": ["HSE06 relaxation and search for lower states of the perfect supercell, in the DFT code (144 atoms): 42 s on one H200.", "HSE06 relaxation and search for lower states, in the DFT code, 3 runs (144 atoms): 44 s each on one H100.", "HSE06 relaxations and searches for lower states under strain of the perfect supercell, in the DFT code, 2 runs (144 atoms): 76 to 92 s each on one H200.", "HSE06 relaxations and searches for lower states under strain of the perfect supercell, in the DFT code (144 atoms): 138 s on one H100.", "HSE06 relaxations and searches for lower states under strain, in the DFT code, 3 runs (144 atoms): 292 to 387 s each on one H100.", "DD-r²SCAN relaxation and search for lower states of the perfect supercell, in the DFT code (144 atoms): 56 s on one H200.", "DD-r²SCAN relaxation and search for lower states, in the DFT code, 3 runs (144 atoms): 59 to 74 s each on one H100.", "r²SCAN relaxation and search for lower states of the perfect supercell, in the DFT code (144 atoms): 178 s on 16 vCPUs (AMD EPYC).", "r²SCAN relaxation and search for lower states, in the DFT code, 3 runs (144 atoms): 232 to 307 s each on 16 vCPUs (AMD EPYC 9755, Intel Xeon 6975P-C)."]}